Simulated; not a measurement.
{"formula": "RbTiPo2", "space_group": "C2/c", "property": "a calculation that gave no result", "of": {"calculation": "a fit to the energies of spin orders", "settings": {"transition": "Néel"}}, "method": {"name": "a fit to the energies of spin orders, for the crystal as relaxed in r²SCAN+rVV10", "program": "The DFT code for the ground state"}, "notes": ["The remaining notes are on the crystal's structure and ground state.", "Nearly all the compounds of Po from which the hull is built are copies of like elements' compounds, so a missing competing phase is likelier than usual.", "Without a U, the gap in r²SCAN+rVV10 of a compound with moments on an open d shell can be several times too narrow.", "r²SCAN+rVV10 can choose the wrong magnetic order, or give one to a crystal that really has none."], "caution": "The crystal's structure or ground state is in some doubt; see the notes after the results.", "structure": {"cell": {"a": 8.123, "b": 13.35, "c": 6.506, "beta": 114.63}, "sites": [["Rb", "4e", 0, 0.1394, 0.25], ["Ti", "4e", 0, 0.5022, 0.25], ["Po", "8f", 0.2132, 0.3825, 0.1149]], "relaxed_in": "r²SCAN+rVV10", "starting_structure": "a guess, made by putting other elements into another crystal's structure, with its cell estimated from like compounds, by learned potentials and a fit to DFT's volumes"}, "ground_state": {"method": "r²SCAN+rVV10", "program": "dft", "energy_above_hull_meV_per_atom": 0, "magnetic_order": "antiferromagnetic"}, "notes_on_the_results": {"notes": ["The calculation in r²SCAN+rVV10 gave no ordering temperature. The couplings were to be fitted to the energies of collinear orders. 11 runs were made, in cells of up to 16 atoms, of which 5 are left out, for moments that changed their sizes or directions. The k-meshes have 32 to 60 points. That leaves too few to fix the couplings, so there are no values. Spins that turn over or change size with their order don't follow a Heisenberg model.", "The remaining notes are on the crystal's structure and ground state.", "The ground state's band edges weren't searched for again with spin–orbit coupling, so its gap with that may be too wide."]}, "run_times": {"this_calculation": ["r²SCAN+rVV10 single point, 13 runs (16 atoms, spin-polarised): from 52 s (32 k-points) to 1.8 min (40 k-points) on 16 vCPUs (Intel Xeon), summing to 15 min.", "r²SCAN+rVV10 single point, 3 runs (8 atoms, 60 k-points, spin-polarised): 95 s to 4.1 min each on 4 vCPUs (Intel Xeon), summing to 8.9 min.", "Together these used 4.5 vCPU-hours."]}}